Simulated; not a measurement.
{"formula": "Ca2AuSi", "space_group": "R3m", "property": "Bader charges", "method": {"name": "r²SCAN+rVV10, with Bader's analysis of the density", "program": "our DFT code", "known_error": "In our tests on over 100 crystals, our DFT code's and VASP's mean charges of an element differed by 0.01 e in the median, and by about 0.3 e at most, in perchlorates, where our DFT code's match a calculation with all the electrons."}, "notes": ["Sites are numbered by element in the order of the structure's list, and are given only where an element's atoms differ by 0.05 e or more.", "A Bader charge is not an oxidation state: in a salt it's usually smaller, and in an alloy it also counts how the atoms share the space.", "Our own script averages the atoms' charges, and gives any maximum of the density on a bond between two like atoms of a non-metal or metalloid to those atoms.", "Electrons between the atoms, as in an electride, count as an atom's unless the density has a maximum there.", "The values leave out spin–orbit coupling."], "caution": "The crystal's structure or ground state is in some doubt; see the notes after the results.", "structure": {"cell": {"a": 4.267, "c": 22.226}, "sites": [["Ca", "3a", 0, 0, 0], ["Ca", "3a", 0, 0, 0.1735], ["Au", "3a", 0, 0, 0.4191], ["Si", "3a", 0, 0, 0.7547]], "relaxed_in": "r²SCAN+rVV10", "starting_structure": "a guess, made by putting other elements into a known structure and scaling its cell"}, "values": {"mean_charges_e": {"Ca": 1.03, "Au": -1.68, "Si": -0.38}, "charges_of_unlike_sites_e": {"Ca1": 1.11, "Ca2": 0.95}, "mean_basin_volumes_Å3": {"Ca": 28.3, "Au": 33.4, "Si": 26.9}}, "ground_state": {"method": "r²SCAN+rVV10", "program": "our DFT code", "energy_above_hull_meV_per_atom": 162, "magnetic_order": "ferromagnetic", "kind_of_order_is_decided_in_this_method": false}, "notes_on_the_results": {"notes": ["The remaining notes are on the crystal's structure and ground state.", "The magnetic order is undecided, since the lowest states are too close to rank with confidence. DFT often gives a metal weak moments that the real one lacks, so this one's may not be real."]}, "run_times": {"this_property": ["Our DFT code, r²SCAN+rVV10 single point with Bader charges (4 atoms, 2,048 k-points, spin-polarised): 44 s on 16 vCPUs (AMD EPYC)."]}}